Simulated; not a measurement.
{"material": "C2/m NbSb₂(20-1) on P6₃/mmc LaSeF(10-10)", "family": "metals on semiconductors and insulators", "design": {"substrate": "LaSeF", "film": "NbSb2", "fit": 1}, "method": "One abrupt interface between two stoichiometric slabs in vacuum, at 0 K, with the film strained to the substrate. Indices are on the axes of each space group's standard setting. Each crystal was relaxed beforehand in r²SCAN+rVV10 in VASP. The learned potential PET-MAD ranked its faces and endings, and with D3 chose the arrangement, and but for magnetic metals and some other magnets set the film's thinning and inner displacements and each slab's far face, which DFT holds as they are. r²SCAN+rVV10 in our DFT code (PAW, 480 eV, dipole correction) relaxed up to 6 Å on each side of the interface, and the same atoms of each slab alone, for up to three pairs of endings. The values are those of the pair with the highest work of separation less the cost of its two cuts, which is the potential's less what the bare slabs gain in DFT. Band edges are those of the unstrained bulk crystals in HSE06, plus any spin–orbit shift from r²SCAN in VASP, lined up by the atoms' potentials in each slab's middle, and followed to the interface along any field there.", "check_against_measurements": {"summary": "The barriers were compared with published measurements on 249 pairs, whatever face was measured and with a pair's two barriers related by its measured gap, and were 0.45 eV off for electrons and 0.53 for holes (root mean square), with the largest misses on wide gaps. Their differences between two substrates under one metal beat predicting none, though for electrons only narrowly without the gaps of over 5 eV, but those between two metals on one substrate didn't: they were 0.44 eV off against 0.38, though 70% of those measured at 0.2 eV or more had the right sign. The works were compared with those of 62 pairs, mostly from liquid drops on ceramics or glass and then raised by 28% (the median by which the solid metals' calculated surface energies exceed their liquids' measured surface tensions), and were 0.76 J/m² too high on average, most of all on nitrides, SiC and diamond, and their differences were worse than predicting none (1.04 against 0.54 J/m²). The dipole is unchecked. Where two metals' barriers were calculated to differ by 0.65 eV or more, the measured difference was typically a third of that, so a ranking of metals is the calculation's, and may not hold in real contacts. The 25 electron barriers that were calculated at 0.6 eV or less, with 1.5 eV or more for holes, were 0.5 eV too low on average. About a fifth of the library was added after this comparison: most of its magnets, ordered alloys and semimetals, every crystal of over 24 atoms, and those with Pr, Nd or a noble gas. Eleven electron barriers with those metals, seven of them Cr's, were then 0.77 eV off, or 0.43 without Cr on BN, which was 2.2 eV too low. Three more were stopped unfinished.", "properties": {"electron barrier": {"bar": "missed, with an error in a change of substrate of 0.63 eV, against a bar of 0.40 and 1.31 for predicting no change", "least_change_taken_as_resolved": "0.65 eV"}, "hole barrier": {"bar": "missed, with an error in a change of substrate of 0.80 eV, against a bar of 0.40 and 1.71 for predicting no change", "least_change_taken_as_resolved": "0.8 eV"}}, "failed": {"a barrier's change between two metals on one substrate": "an error of 0.44 eV, against a bar of 0.40 and 0.38 for predicting no change", "work of separation": "an error in a change of 1.04 J/m², against a bar of 0.45 and 0.54 for predicting no change"}}, "known_limit": "Against measurements of liquid metals on crystals with a gap, this method's works of separation did worse than predicting no change. They are those of ideal, clean faces, and can be many times the measured ones, above all on diamond, SiC and nitrides.", "warnings": ["Nothing tests how far the two crystals would react in time, or whether this interface could be grown. Other faces, endings or oxygen contents can give very different values."], "caution": "Some of these results are doubtful; see the notes after them.", "substrate": {"formula": "LaSeF", "space_group": "P6_3/mmc", "lattice_lengths_A": [4.205, 4.205, 8.193], "face": "(10-10)", "cells_in_the_ending": 1, "outer_planes_before_relaxing": "F, La at 1.2 Å, Se₂ at 2.4 Å", "on_the_relaxed_bare_face": "each element's outermost atom lies at a depth of 0.0 Å for F, 1.2 Å for La and 2.3 Å for Se", "hse06_gap_eV": 2.45, "r2scan_rvv10_gap_without_spin_orbit_coupling_eV": 2.08, "spin_orbit_coupling_included": true, "bare_ionisation_energy_eV": 5.48, "bare_electron_affinity_eV": 3.03}, "film": {"formula": "NbSb2", "space_group": "C2/m", "lattice_lengths_A": [10.262, 3.658, 8.371], "face": "(20-1)", "cells_in_the_ending": 1, "outer_planes_before_relaxing": "Sb, Sb at 0.3 Å, Nb at 1.0 Å, Nb at 2.1 Å", "on_the_relaxed_bare_face": "each element's outermost atom lies at a depth of 0.0 Å for Sb and 1.0 Å for Nb", "note": "The lattice lengths are the unstrained crystal's, and the bare levels the strained film's.", "bare_work_function_eV": 4.8}, "fit": "5 cells of NbSb₂(20-1) on 4 of LaSeF(10-10), with [132] along [1-21-3], in 137.8 Å² and 210 atoms; the film is strained by +3.0% and +0.2% in the plane and −0.7% along its normal", "values": {"electron_barrier_eV": 0.87, "hole_barrier_eV": 1.58, "work_of_separation_J_per_m2": 0.4, "shortest_distance_across_A": 2.14, "interface_dipole_eV": 0.9}, "standard_errors": {}, "definitions": {"electron_barrier_eV": "The substrate's conduction edge less the Fermi level.", "hole_barrier_eV": "The Fermi level less the substrate's valence edge.", "work_of_separation_J_per_m2": "The energy to part the interface into two relaxed slabs, with the film still strained.", "shortest_distance_across_A": "The shortest distance between an atom of the substrate and one of the film.", "interface_dipole_eV": "How far joining raises the film's levels against the substrate's, from where a common vacuum level puts them."}, "search": ["the learned potential PET-MAD, with D3's dispersion, relaxed 32 placings, and has a work of separation of 0.46 J/m² for this one", "LaSeF ends, before relaxing and in one cell of its face, in F, La at 1.2 Å, Se₂ at 2.4 Å", "NbSb₂ ends, before relaxing and in one cell of its face, in Sb, Sb at 0.3 Å, Nb at 1.0 Å, Nb at 2.1 Å"], "other_endings": [], "bonding": "shortest distance across 2.14 Å (Nb–F, the film's atom first); contacts within 1.17 times their covalent radii and 0.7 Å of both atoms' shortest: Nb–F 1.5 per nm² at 2.14–2.17 Å, Sb–La 2.9 per nm² at 3.35–3.86 Å", "structure": {"cell_A": [[4.205, 8.193, 0.0], [-12.616, 8.193, 0.0], [0.0, 0.0, 48.0]], "symbols": "F La Se Se La F La F Se Se La F La F Se Se La F La F Se Se La F La F Se Se La F F La Se Se La F La F Se Se La F La F Se Se La F La F Se Se La F La F Se Se La F F La Se Se La F La F Se Se La F La F Se Se La F La F Se Se La F La F Se Se La F F La Se Se La F La F Se Se La F La F Se Se La F La F Se Se La F La F Se Se La F Sb Sb Nb Nb Sb Sb Sb Sb Nb Nb Sb Sb Sb Sb Nb Nb Sb Sb Sb Sb Nb Nb Sb Sb Sb Sb Nb Nb Sb Sb Sb Sb Nb Nb Sb Sb Sb Sb Nb Nb Sb Sb Sb Sb Nb Nb Sb Sb Sb Sb Nb Nb Sb Sb Sb Sb Nb Nb Sb Sb Sb Sb Nb Nb Sb Sb Sb Sb Nb Nb Sb Sb Sb Sb Nb Nb Sb Sb Sb Sb Nb Nb Sb Sb Sb Sb Nb Nb Sb Sb", "substrate_atoms": 120, "positions_from_the_learned_potential_A": [[-4.21, 10.24, 6.94], [-6.31, 10.24, 8.15], [-4.2, 8.16, 9.31], [-4.2, 12.32, 9.3], [-6.31, 14.34, 10.5], [-6.31, 10.24, 10.51], [-8.41, 10.24, 11.72], [-8.41, 14.34, 11.74], [-6.31, 8.19, 12.94], [-6.31, 12.29, 12.94], [-8.41, 6.14, 14.15], [-4.21, 10.24, 14.15], [-6.31, 10.24, 15.37], [-6.31, 14.34, 15.37], [-4.21, 8.19, 16.58], [-4.21, 12.29, 16.58], [-6.31, 14.34, 17.8], [-6.31, 10.24, 17.8], [-8.41, 10.24, 19.01], [-8.41, 14.34, 19.01], [-6.3, 8.21, 20.22], [-6.32, 12.26, 20.22], [-8.39, 6.15, 21.42], [-4.19, 10.3, 21.45], [-6.3, 10.24, 22.66], [-6.31, 14.32, 22.53], [-8.43, 8.17, 23.93], [-8.41, 12.22, 23.84], [-6.37, 14.27, 24.88], [-8.33, 14.31, 26.21], [0.0, 10.24, 6.94], [-2.1, 10.24, 8.15], [0.0, 8.16, 9.31], [-4.2, 4.13, 9.3], [-6.31, 6.14, 10.5], [-2.1, 10.24, 10.51], [-4.2, 10.24, 11.72], [-8.41, 6.14, 11.74], [-2.11, 8.19, 12.94], [-6.31, 4.1, 12.94], [-4.21, 6.14, 14.15], [-0.0, 10.24, 14.15], [-2.1, 10.24, 15.37], [-6.31, 6.14, 15.37], [-0.0, 8.19, 16.58], [-4.21, 4.1, 16.58], [-6.31, 6.14, 17.8], [-2.1, 10.24, 17.8], [-4.21, 10.24, 19.01], [-8.41, 6.14, 19.01], [-2.1, 8.21, 20.24], [-2.09, 12.27, 20.23], [-4.18, 6.14, 21.42], [0.01, 10.2, 21.47], [-2.09, 10.27, 22.7], [-6.3, 6.15, 22.58], [-4.21, 8.26, 23.81], [-4.18, 12.31, 23.97], [-6.24, 6.23, 24.95], [-9.34, 6.1, 26.82], [-8.41, 10.24, 6.94], [-10.51, 10.24, 8.15], [-8.41, 8.16, 9.31], [-8.41, 12.32, 9.3], [2.1, 6.14, 10.5], [-10.51, 10.24, 10.51], [0.0, 2.05, 11.72], [0.0, 6.14, 11.74], [-10.52, 8.19, 12.94], [2.1, 4.1, 12.94], [-8.41, 14.34, 14.15], [-8.41, 10.24, 14.15], [-10.51, 10.24, 15.37], [2.1, 6.14, 15.37], [-8.41, 8.19, 16.58], [-8.41, 12.29, 16.58], [2.1, 6.14, 17.8], [-10.51, 10.24, 17.8], [0.0, 2.05, 19.01], [0.0, 6.14, 19.01], [-10.53, 8.21, 20.23], [-10.52, 12.27, 20.24], [-8.44, 14.34, 21.4], [-8.42, 10.19, 21.46], [-10.53, 10.21, 22.69], [2.1, 6.1, 22.63], [4.19, 8.19, 23.86], [-0.01, 4.09, 24.09], [2.18, 6.03, 25.02], [-1.94, 7.69, 26.81], [0.0, 2.05, 6.94], [-2.1, 2.05, 8.15], [-8.41, 16.35, 9.31], [0.0, 4.13, 9.3], [-2.1, 6.14, 10.5], [-2.1, 2.05, 10.51], [0.0, 10.24, 11.72], [-4.2, 6.14, 11.74], [2.1, 8.19, 12.94], [-2.11, 4.1, 12.94], [-0.0, 6.14, 14.15], [-0.0, 2.05, 14.15], [-2.1, 2.05, 15.37], [-2.1, 6.14, 15.37], [4.21, 8.19, 16.58], [-0.0, 4.1, 16.58], [-2.1, 6.14, 17.8], [-2.1, 2.05, 17.8], [0.0, 10.24, 19.01], [-4.21, 6.14, 19.01], [2.1, 8.2, 20.24], [-2.1, 4.08, 20.25], [-0.0, 6.15, 21.46], [-0.01, 2.1, 21.49], [-2.11, 2.04, 22.73], [-2.1, 6.15, 22.64], [0.05, 8.16, 23.98], [-4.23, 4.07, 23.88], [-2.17, 6.22, 25.03], [-4.26, 6.26, 26.14], [-0.55, 10.42, 41.06], [-1.05, 4.04, 40.83], [-2.1, 1.48, 40.01], [1.09, 5.08, 38.96], [0.04, 2.5, 38.41], [-3.75, 2.73, 38.01], [-0.41, 8.43, 36.05], [-0.83, 2.11, 35.73], [-3.57, 2.81, 35.1], [1.3, 3.13, 33.97], [-1.44, 3.82, 33.34], [0.67, 8.98, 33.01], [1.5, 3.21, 31.07], [-2.29, 3.4, 30.66], [0.81, 9.03, 30.03], [-0.12, 4.44, 29.07], [-1.17, 1.9, 28.16], [-0.88, 10.34, 28.04], [1.14, 7.15, 41.06], [-11.98, 8.96, 40.83], [-8.83, 14.59, 40.01], [-9.84, 10.0, 38.96], [-10.89, 7.42, 38.41], [2.14, 7.65, 38.01], [1.27, 5.16, 36.05], [-7.55, 15.22, 35.73], [2.32, 7.73, 35.1], [-9.64, 8.04, 33.97], [0.24, 0.54, 33.34], [2.35, 5.7, 33.01], [-9.47, 8.14, 31.06], [3.53, 8.41, 30.69], [2.54, 5.77, 30.1], [-11.1, 9.43, 29.04], [-8.0, 15.06, 28.48], [0.87, 6.94, 27.97], [-9.8, 12.06, 41.06], [-6.1, 13.87, 40.83], [-7.15, 11.31, 40.01], [-8.16, 6.72, 38.96], [-5.01, 12.33, 38.41], [-8.79, 12.57, 38.01], [-9.67, 10.07, 36.05], [-5.87, 11.94, 35.73], [-8.61, 12.64, 35.1], [-3.75, 12.96, 33.97], [-6.49, 13.65, 33.34], [-8.58, 10.62, 33.01], [-3.58, 13.02, 31.06], [-7.29, 13.22, 30.66], [-8.41, 10.72, 30.09], [-5.2, 14.29, 28.99], [-6.25, 11.67, 28.18], [-10.17, 11.92, 27.92], [-8.12, 8.79, 41.06], [-4.41, 10.6, 40.83], [-5.46, 8.03, 40.01], [-2.27, 11.63, 38.96], [-3.32, 9.06, 38.41], [-7.11, 9.29, 38.01], [-7.98, 6.79, 36.05], [-4.19, 8.67, 35.73], [-6.93, 9.37, 35.1], [-2.07, 9.68, 33.97], [-4.81, 10.37, 33.34], [-6.9, 7.34, 33.01], [-1.9, 9.74, 31.05], [-5.68, 9.99, 30.63], [-6.77, 7.4, 30.08], [-3.52, 11.0, 29.05], [-4.64, 8.5, 28.25], [-8.45, 8.71, 28.07], [-6.43, 5.51, 41.06], [-2.73, 7.32, 40.83], [-3.78, 4.76, 40.01], [-0.59, 8.36, 38.96], [-1.64, 5.78, 38.41], [-5.43, 6.01, 38.01], [-2.1, 11.71, 36.05], [-2.51, 5.39, 35.73], [-5.25, 6.09, 35.1], [-0.38, 6.41, 33.97], [-3.12, 7.1, 33.34], [-5.22, 4.06, 33.01], [-0.21, 6.48, 31.04], [-3.97, 6.73, 30.61], [-5.02, 4.12, 30.13], [-1.85, 7.74, 28.94], [-2.86, 5.02, 28.32], [-6.7, 5.27, 28.08]], "relaxed_positions_A": [[-4.21, 10.24, 6.94], [-6.31, 10.24, 8.15], [-4.2, 8.16, 9.31], [-4.2, 12.32, 9.3], [-6.31, 14.34, 10.5], [-6.31, 10.24, 10.51], [-8.41, 10.24, 11.72], [-8.41, 14.34, 11.74], [-6.31, 8.19, 12.94], [-6.31, 12.29, 12.94], [-8.41, 6.14, 14.15], [-4.21, 10.24, 14.15], [-6.31, 10.24, 15.37], [-6.31, 14.34, 15.37], [-4.21, 8.19, 16.58], [-4.21, 12.29, 16.58], [-6.31, 14.34, 17.8], [-6.31, 10.24, 17.8], [-8.41, 10.24, 19.01], [-8.41, 14.34, 19.01], [-6.3, 8.21, 20.22], [-6.31, 12.27, 20.21], [-8.4, 6.14, 21.43], [-4.2, 10.31, 21.44], [-6.3, 10.24, 22.65], [-6.31, 14.32, 22.56], [-8.42, 8.18, 23.93], [-8.41, 12.23, 23.84], [-6.38, 14.29, 24.91], [-8.37, 14.37, 26.2], [0.0, 10.24, 6.94], [-2.1, 10.24, 8.15], [0.0, 8.16, 9.31], [-4.2, 4.13, 9.3], [-6.31, 6.14, 10.5], [-2.1, 10.24, 10.51], [-4.2, 10.24, 11.72], [-8.41, 6.14, 11.74], [-2.11, 8.19, 12.94], [-6.31, 4.1, 12.94], [-4.21, 6.14, 14.15], [0.0, 10.24, 14.15], [-2.1, 10.24, 15.37], [-6.31, 6.14, 15.37], [0.0, 8.19, 16.58], [-4.21, 4.1, 16.58], [-6.31, 6.14, 17.8], [-2.1, 10.24, 17.8], [-4.21, 10.24, 19.01], [-8.41, 6.14, 19.01], [-2.1, 8.21, 20.23], [-2.09, 12.28, 20.22], [-4.19, 6.14, 21.42], [0.01, 10.21, 21.46], [-2.09, 10.26, 22.67], [-6.3, 6.14, 22.58], [-4.21, 8.27, 23.8], [-4.19, 12.3, 23.96], [-6.23, 6.2, 24.94], [-9.34, 6.13, 26.82], [-8.41, 10.24, 6.94], [-10.51, 10.24, 8.15], [-8.41, 8.16, 9.31], [-8.41, 12.32, 9.3], [2.1, 6.14, 10.5], [-10.51, 10.24, 10.51], [0.0, 2.05, 11.72], [0.0, 6.14, 11.74], [-10.52, 8.19, 12.94], [2.1, 4.1, 12.94], [-8.41, 14.34, 14.15], [-8.41, 10.24, 14.15], [-10.51, 10.24, 15.37], [2.1, 6.14, 15.37], [-8.41, 8.19, 16.58], [-8.41, 12.29, 16.58], [2.1, 6.14, 17.8], [-10.51, 10.24, 17.8], [0.0, 2.05, 19.01], [0.0, 6.14, 19.01], [-10.52, 8.21, 20.22], [-10.52, 12.27, 20.23], [-8.42, 14.34, 21.41], [-8.42, 10.2, 21.45], [-10.52, 10.23, 22.67], [2.11, 6.12, 22.62], [4.21, 8.22, 23.85], [-0.0, 4.12, 24.07], [2.2, 6.09, 24.99], [-1.89, 7.68, 26.82], [0.0, 2.05, 6.94], [-2.1, 2.05, 8.15], [-8.41, 16.35, 9.31], [0.0, 4.13, 9.3], [-2.1, 6.14, 10.5], [-2.1, 2.05, 10.51], [0.0, 10.24, 11.72], [-4.2, 6.14, 11.74], [2.1, 8.19, 12.94], [-2.11, 4.1, 12.94], [0.0, 6.14, 14.15], [0.0, 2.05, 14.15], [-2.1, 2.05, 15.37], [-2.1, 6.14, 15.37], [4.21, 8.19, 16.58], [0.0, 4.1, 16.58], [-2.1, 6.14, 17.8], [-2.1, 2.05, 17.8], [0.0, 10.24, 19.01], [-4.21, 6.14, 19.01], [2.11, 8.21, 20.24], [-2.1, 4.09, 20.24], [-0.0, 6.15, 21.47], [-0.0, 2.11, 21.48], [-2.11, 2.06, 22.7], [-2.1, 6.17, 22.63], [0.06, 8.18, 23.96], [-4.22, 4.07, 23.85], [-2.19, 6.25, 25.02], [-4.27, 6.23, 26.11], [-0.58, 10.39, 41.15], [-1.08, 4.01, 40.91], [-2.13, 1.45, 40.09], [1.06, 5.05, 39.04], [0.01, 2.47, 38.49], [-3.78, 2.7, 38.1], [-0.45, 8.4, 36.13], [-0.86, 2.08, 35.81], [-3.6, 2.78, 35.18], [1.27, 3.1, 34.05], [-1.47, 3.79, 33.42], [0.64, 8.95, 33.1], [1.48, 3.21, 31.13], [-2.32, 3.39, 30.71], [0.78, 9.01, 30.1], [-0.16, 4.43, 29.11], [-1.18, 1.86, 28.17], [-0.88, 10.32, 28.07], [1.1, 7.11, 41.15], [-12.01, 8.93, 40.91], [-8.86, 14.56, 40.09], [-9.87, 9.96, 39.04], [-10.92, 7.39, 38.49], [2.11, 7.62, 38.1], [1.24, 5.12, 36.13], [-7.58, 15.19, 35.81], [2.29, 7.7, 35.18], [-9.67, 8.01, 34.05], [0.21, 0.51, 33.42], [2.32, 5.67, 33.1], [-9.46, 8.1, 31.09], [3.51, 8.45, 30.71], [2.52, 5.75, 30.15], [-11.11, 9.42, 29.06], [-7.97, 15.0, 28.57], [0.87, 6.91, 28.05], [-9.83, 12.03, 41.15], [-6.13, 13.84, 40.91], [-7.18, 11.28, 40.09], [-8.19, 6.69, 39.04], [-5.04, 12.3, 38.49], [-8.82, 12.53, 38.1], [-9.7, 10.04, 36.13], [-5.9, 11.91, 35.81], [-8.64, 12.61, 35.18], [-3.78, 12.93, 34.05], [-6.52, 13.62, 33.42], [-8.61, 10.58, 33.1], [-3.58, 13.01, 31.12], [-7.28, 13.15, 30.71], [-8.44, 10.67, 30.16], [-5.2, 14.26, 28.99], [-6.28, 11.64, 28.17], [-10.13, 11.92, 28.03], [-8.15, 8.75, 41.15], [-4.44, 10.56, 40.91], [-5.5, 8.0, 40.09], [-2.3, 11.6, 39.04], [-3.35, 9.02, 38.49], [-7.14, 9.26, 38.1], [-8.02, 6.76, 36.13], [-4.22, 8.63, 35.81], [-6.96, 9.33, 35.18], [-2.1, 9.65, 34.05], [-4.84, 10.34, 33.42], [-6.93, 7.31, 33.1], [-1.89, 9.72, 31.09], [-5.69, 9.97, 30.66], [-6.78, 7.37, 30.13], [-3.53, 10.98, 29.08], [-4.65, 8.47, 28.25], [-8.44, 8.72, 28.1], [-6.46, 5.48, 41.15], [-2.76, 7.29, 40.91], [-3.81, 4.72, 40.09], [-0.62, 8.32, 39.04], [-1.67, 5.75, 38.49], [-5.46, 5.98, 38.1], [-2.13, 11.68, 36.13], [-2.54, 5.36, 35.81], [-5.28, 6.06, 35.18], [-0.42, 6.37, 34.05], [-3.16, 7.06, 33.42], [-5.25, 4.03, 33.1], [-0.21, 6.46, 31.11], [-4.01, 6.71, 30.64], [-5.06, 4.1, 30.17], [-1.87, 7.7, 28.96], [-2.86, 5.01, 28.34], [-6.71, 5.28, 28.13]], "largest_force_eV_per_A": 0.079}, "notes_on_the_results": {"warnings": ["NbSb₂ has few states at its Fermi level, which its faces, strain or doping can therefore move, and it's calculated without spin–orbit coupling.", "The joined cell has rearranged, moving an atom of F in LaSeF by 2.5 Å, and another search could end elsewhere.", "The crystals have begun to react or mix, and the values include that. These atoms have lost at least half of their shortest bonds to their own crystal, and are bonded to the other: 2 F of LaSeF (from La to Nb)."]}, "run_times": ["structure search with the learned potential PET-MAD and D3 (210 atoms): 508 s on 16 vCPUs (AMD EPYC).", "r²SCAN+rVV10 potentials and edges of a bulk crystal in our DFT code (6 atoms): 6 s on 16 vCPUs (AMD EPYC).", "HSE06 band edges of a bulk crystal in our DFT code (6 atoms): 10 s on 16 vCPUs (AMD EPYC).", "r²SCAN+rVV10 relaxation of a slab in our DFT code, 3 runs (90 to 210 atoms): 132 to 818 s each on 16 vCPUs (AMD EPYC, Intel Xeon).", "r²SCAN+rVV10 single point of a slab in our DFT code (210 atoms): 674 s on 60 vCPUs (Intel Xeon).", "r²SCAN+rVV10 single point of a slab in our DFT code, 2 runs (90 to 120 atoms): 136 to 548 s each on 16 vCPUs (Intel Xeon)."]}